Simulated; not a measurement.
{"formula": "BaLa5Sb6", "space_group": "C2/m", "property": "orbital make-up of the electronic states", "method": {"name": "r²SCAN+rVV10, with Löwdin's projections of the states", "program": "our DFT code", "known_error": "In our tests on 61 crystals, our DFT code and VASP agreed within 0.05 eV on a centre and 1 point on a share nine times in ten, but another choice of orbitals often changes a share by 10 to 60% of itself, and typically moves a centre by 0.1 eV, or by 0.3 for an early metal's d and 0.7 for a metal's p."}, "notes": ["Our DFT code projects the states on free atoms' orbitals, made orthogonal by Löwdin's method, and our own script averages over energy, so counts and shares are approximate.", "A shell's centre is the mean energy of the middle 80% of its filled states, over all its element's atoms, and its marks are the means around their 10% and 90% points. Its count includes its share of the bonds, so a formally empty shell has one too.", "Energies are from the Fermi level, and states are counted down to −12 eV, or −17 for Ba 5p, La 5d, Sb 5s and Sb 5p. A shell may have gaps between its marks, so its centre is a mean and needn't be a level. Weight in a distant band can pull a mark far out, and the centre too.", "Densities of states are of both spins, and are converged to about 5%, except beside narrow peaks and in dips. Those at the Fermi level are averaged over about 0.1 eV, so beside a steep edge they take in its tail.", "The rest of the states lies in shells that aren't named, such as most elements' outer s, or in no orbital, as between the atoms. Most metals' empty p shells aren't projected on, so their neighbours' counts and shares take in part of that weight.", "The empty d shell of Ba is projected on for the shares, and not for the counts.", "The d shells of Ba and La are wide enough to take in part of the neighbours' states, so their weight in the filled states and at the Fermi level can be too high.", "The f shell of La is empty in the free atom, so its count is mixed in from other states, and its weight in the filled states and at the Fermi level depends much on the projection.", "These states are calculated without spin–orbit coupling, which would split Ba 5p and Sb 5p."], "values": {"filled_shells": {"Ba 5p": {"electrons_per_atom": 6.0, "centre_eV": -12.62, "lower_mark_eV": -12.6, "upper_mark_eV": -12.0}, "La 5d": {"electrons_per_atom": 2.0, "centre_eV": null, "lower_mark_eV": null, "upper_mark_eV": -0.5}, "La 4f": {"electrons_per_atom": 0.1, "centre_eV": -0.68, "lower_mark_eV": -3.3, "upper_mark_eV": -0.1}, "Sb 5s": {"electrons_per_atom": 1.6, "centre_eV": -7.95, "lower_mark_eV": -8.4, "upper_mark_eV": -7.7}, "Sb 5p": {"electrons_per_atom": 4.0, "centre_eV": -1.13, "lower_mark_eV": -2.5, "upper_mark_eV": -0.3}}, "states_at_the_fermi_level_per_eV_per_atom": 0.48, "mean_states_per_eV_per_atom_in_ranges_from_the_fermi_level": {"−1.5 to 0 eV": 1.42, "−0.3 to 0 eV": 0.85, "0 to 0.3 eV": 0.23, "0 to 1.5 eV": 0.16}, "shares_at_the_fermi_level_percent": {"Sb 5p": 70, "La 5d": 15, "La 4f": 8, "Ba 5d": 4, "the rest": 3}, "states_at_the_fermi_level_per_eV_per_atom_of_its_element": {"Ba 5d": 0.21, "La 5d": 0.17, "La 4f": 0.096, "Sb 5s": 0.002, "Sb 5p": 0.67}}, "structure": {"cell": {"a": 8.094, "b": 14.019, "c": 8.087, "beta": 109.54}, "sites": [["Ba", "2a", 0, 0, 0], ["La", "2d", 0, 0.5, 0.5], ["La", "4g", 0, 0.3322, 0], ["La", "4h", 0, 0.1632, 0.5], ["Sb", "4i", 0.2611, 0, 0.7448], ["Sb", "8j", 0.2407, 0.327, 0.7424]], "relaxed_in": "r²SCAN+rVV10", "starting_structure": "a guess, made by putting other elements into a known structure and scaling its cell"}, "ground_state": {"method": "r²SCAN+rVV10", "program": "our DFT code", "energy_above_hull_meV_per_atom": 56, "magnetic_order": "none"}, "notes_on_the_results": {"notes": ["Part of La 5d lies far down, among the s bands, which pull its lower mark down to −6.7 eV, and can pull its centre too, which comes out at −1.59 eV, so neither is given as a value.", "Within 1.5 eV of the Fermi level the density of states, per eV and atom and averaged over about 0.1 eV, is highest (2.47) at −1.10 eV. It stays above half of that from −1.33 to −0.63 eV. Within 1.5 eV of the Fermi level it is lowest (0.019) at +0.55 eV.", "The remaining notes are on the crystal's structure and ground state.", "Spin–orbit coupling takes the ground state's density of states at the Fermi level from 0.48 to 0.35 per eV per atom."]}, "run_times": {"this_property": ["Our DFT code, r²SCAN+rVV10 single point with density of states, 2 runs (12 atoms, 180 k-points, 900-point k-mesh for the density of states): 85 to 86 s each on 16 vCPUs (AMD EPYC).", "Of these, the runs added for the analysis of the shells (methods run: r²SCAN+rVV10) used 23 vCPU-minutes.", "Of these, the runs added for the analysis of the Fermi level (methods run: r²SCAN+rVV10) used 23 vCPU-minutes.", "A calculation may also rest on runs that weren't added for it."]}}